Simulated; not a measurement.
{"property": "local vibrational modes of a defect", "host": "zinc-blende ZnSe", "formula": "ZnSe", "defect": "Cl on a site of Se paired with N on a site of Se", "symbol": "Cl_Se–N_Se", "charge": "0", "space_group_of_the_host": "F-43m", "series": ["Local modes of N on a site of Se paired with another defect, in zinc-blende ZnSe", "Local modes of Cl_Se–N_Se in zinc-blende ZnSe, by charge", "Local modes of Cl_Se–N_Se(0) across hosts"], "method": "Every value is calculated by DFT, and not measured, in the plane-wave PAW program VASP 6.6.1, and is in the meta-GGA r²SCAN unless it's under another method's name. The cell has 64 sites, on the lattice of r²SCAN in our DFT code, with a shifted 2×2×2 k-mesh, a cutoff of 500 eV and the PAW files Cl_GW, N_GW_new, Se_GW and Zn_GW. Each run began with a rough one in PBEsol. The form and spin that it starts from were the lowest at this charge in HSE06, in a search of many sites, shapes and spins in our DFT code, on an earlier build, in which this charge is stable for some Fermi levels. That leaves out states whose carrier spreads into the host's bands. Such a search misses a lower form in about 4% of cases. r²SCAN relaxed that start, and moved the light atom (N#1) by ±0.02 Å along three axes. The other force constants began as the perfect supercell's in r²SCAN, with guessed springs for new bonds. Those that a local mode needs were then calculated, by further moves along it, until at least 95% of it lay along calculated moves. That analysis is by our own code. To compare methods, r²SCAN, the screened hybrid HSE06 and the GGAs PBEsol and RPBE were each set to relax the defect in a cell of 64 sites with one k-point, and to move it there along the highest of those modes, up to three (only the highest of a degenerate set), allowing for a small change in their shape. All keep that one lattice. Each method's own would change its values. There is no dispersion term, spin–orbit coupling, temperature or zero-point expansion of the lattice.", "lab_check": "For modes of heavier atoms, r²SCAN passed a check against 45 measured lines in semiconductors, with none in an oxide. It found no mode for one. Its harmonic values of the rest were 2.0% off on average and 9% at worst, and its changes between defects in one host were 8% off, with the right sign in 269 of the 270 that were over 3%. HSE06 was about 2% off, and PBEsol and RPBE 3 to 4% too low. Over both H and heavier atoms, 45 isotope shifts were 4.6% off. Most of the measured lines were read in abstracts, reviews and tables, and no mode in a gap of the host's bands was among them.", "known_error": "No larger cell was tried in this host. In silicon, a cell of this size with this k-mesh mostly gave wavenumbers up to 3% lower than one of 216 sites, and another structure for H beside Pt or Ag. Harder PAW files at 950 eV changed 115 defects' modes by 0.5% on average and 7% at most. Moving every atom changed three defects' by at most 0.2%. A mode near a band's edge can count as local in one cell and not in another, and one can be missed if it's weakly localised, above all in a gap, or if it lies mostly on a displaced neighbour. Under 1,000 cm⁻¹ HSE06's values, which come from its forces, are now and then rough. ", "definitions": "A local mode here lies outside the perfect crystal's phonon bands (over 1% above their top, or in a gap and 2.5% clear of them), and has at least 30% of its kinetic energy on the light atoms and their neighbours. The defect's other atoms may have modes of their own, which are given apart, and only where they were calculated and lie over 2% above the bands. The point group is that of the atoms within about 3 Å of the defect, to 0.05 Å. Modes that it makes degenerate are given as one, at their mean, since the cell's shape and its k-points can split them, and can lower the point group too. Wavenumbers are harmonic unless they're called anharmonic, and are for each element's commonest isotope. Whether a mode shows in infrared absorption or Raman scattering isn't calculated. A light atom's force constants and own wavenumbers are with every other atom held, along its three principal axes, and aren't lines of a spectrum. Its quartiles are those of the wavenumbers among which its kinetic energy along that axis is shared once all atoms move. Inside the host's bands these are rough, since they rest mostly on the perfect crystal's force constants, and are no sharp lines. A small v is a vacancy.", "structure_in_r²SCAN": {"shape": "One Cl lies on a 4-fold site of Se, with 4 Zn at 2.54 to 3.18 Å. One N lies on a 4-fold site of Se, with 4 Zn at 1.92 to 1.99 Å. Those two atoms are 4.21 Å apart.", "point_group": "Cs", "atoms_Å": {"N#1": "0.000 0.000 0.000", "Zn#2": "1.349 0.969 -0.969", "Zn#3": "-1.128 1.168 1.116", "Zn#4": "-1.128 -1.115 -1.168", "Zn#5": "1.121 -1.160 1.160", "Cl#6": "-0.095 2.975 -2.975"}, "largest_force_left_eV/Å": 0.007}, "electrons_in_r²SCAN": {"net_spin_μB": 0, "least_gap_within_one_spin_at_the_k_point_eV": 2.72, "energies_of_other_net_spins_above_it_unrelaxed_with_64_sites_and_one_k_point_eV": {"2 μB": 2.64}}, "top_of_the_host's_phonon_bands_in_r²SCAN": "248 cm⁻¹, from the force constants of a perfect cell of 216 sites. Those lack the long-range field of the longest longitudinal optical waves, which may lie higher, or in a gap. Without that field a gap among the optical bands can also close, and a mode in it then isn't listed.", "local_modes": [{"r²SCAN_wavenumber_cm⁻¹": 594, "degeneracy": 1, "lies": "139% above the host's phonon bands", "motion": "It mainly stretches Zn#2–N#1.", "shares_of_its_kinetic_energy": {"N#1": 0.91, "Zn#2": 0.07}, "moves_for_a_longest_of_1": {"N#1": "-0.89 -0.31 0.32", "Zn#2": "0.10 0.06 -0.06"}, "changes_of_bonds_with_those_moves": {"N#1–Zn#2": 1.08, "N#1–Zn#4": -0.54, "N#1–Zn#3": -0.56, "N#1–Zn#5": 0.15}, "direction_of_N#1's_move": "27° from a ⟨100⟩ direction", "isotopes_in_r²SCAN": [{"change": "¹⁵N in place of ¹⁴N at N#1", "wavenumber_cm⁻¹": 576, "shift_cm⁻¹": -18.2}], "by_method_with_64_sites_and_one_k_point_cm⁻¹": {"r²SCAN": 596, "HSE06": 601, "PBEsol": 578, "RPBE": 577}, "methods'_range_as_%_of_their_mean": 4.1}, {"r²SCAN_wavenumber_cm⁻¹": 545, "degeneracy": 1, "lies": "119% above the host's phonon bands", "shares_of_its_kinetic_energy": {"N#1": 0.92, "Zn#4": 0.04, "Zn#3": 0.04}, "moves_for_a_longest_of_1": {"N#1": "0.01 0.71 0.71", "Zn#3": "0.05 -0.06 -0.06", "Zn#4": "-0.05 -0.06 -0.06"}, "changes_of_bonds_with_those_moves": {"N#1–Zn#4": 0.92, "N#1–Zn#3": -0.91}, "direction_of_N#1's_move": "1° from a ⟨110⟩ direction", "isotopes_in_r²SCAN": [{"change": "¹⁵N in place of ¹⁴N at N#1", "wavenumber_cm⁻¹": 528, "shift_cm⁻¹": -16.9}], "by_method_with_64_sites_and_one_k_point_cm⁻¹": {"r²SCAN": 549, "HSE06": 559, "PBEsol": 536, "RPBE": 540}, "methods'_range_as_%_of_their_mean": 4.2}, {"r²SCAN_wavenumber_cm⁻¹": 513, "degeneracy": 1, "lies": "107% above the host's phonon bands", "motion": "It mainly stretches Zn#5–N#1.", "shares_of_its_kinetic_energy": {"N#1": 0.91, "Zn#5": 0.06}, "moves_for_a_longest_of_1": {"N#1": "-0.46 0.63 -0.62", "Zn#2": "-0.03 -0.03 0.03", "Zn#5": "0.06 -0.07 0.07"}, "changes_of_bonds_with_those_moves": {"N#1–Zn#2": -0.37, "N#1–Zn#4": -0.31, "N#1–Zn#3": -0.32, "N#1–Zn#5": 1.11}, "direction_of_N#1's_move": "8° from a ⟨111⟩ direction", "isotopes_in_r²SCAN": [{"change": "¹⁵N in place of ¹⁴N at N#1", "wavenumber_cm⁻¹": 498, "shift_cm⁻¹": -15.8}], "by_method_with_64_sites_and_one_k_point_cm⁻¹": {"r²SCAN": 517, "HSE06": 522, "PBEsol": 499, "RPBE": 501}, "methods'_range_as_%_of_their_mean": 4.5}, {"r²SCAN_wavenumber_cm⁻¹": 263, "degeneracy": 1, "lies": "6% above the host's phonon bands, but so near them that the longest longitudinal optical waves, which the cell lacks, may reach it", "motion": "It's mostly a motion of other atoms, with under a tenth of its kinetic energy on N#1.", "shares_of_its_kinetic_energy": {"Zn#2": 0.25, "Zn#3": 0.18, "Zn#4": 0.18, "Zn#5": 0.17}, "moves_for_a_longest_of_1": {"N#1": "0.21 0.14 -0.13", "Zn#2": "0.77 0.46 -0.45", "Zn#3": "-0.47 0.46 0.53", "Zn#4": "-0.47 -0.53 -0.46", "Zn#5": "0.37 -0.52 0.52", "Cl#6": "-0.09 -0.04 0.04"}, "changes_of_bonds_with_those_moves": {"N#1–Zn#2": 0.72, "N#1–Zn#4": 0.96, "N#1–Zn#3": 0.95, "N#1–Zn#5": 0.85}}], "light_atoms_in_r²SCAN": [{"atom": "N#1", "neighbours_Å": {"Zn#2": 1.923, "Zn#4": 1.97, "Zn#3": 1.97, "Zn#5": 1.986}, "principal_axes": [{"axis": "-0.90 -0.30 0.31", "force_constant_eV/Å²": 16.6, "own_wavenumber_cm⁻¹": 568, "quartiles_cm⁻¹": [590, 590, 590]}, {"axis": "0.01 0.71 0.71", "force_constant_eV/Å²": 14.1, "own_wavenumber_cm⁻¹": 523, "quartiles_cm⁻¹": [540, 540, 540]}, {"axis": "-0.43 0.64 -0.63", "force_constant_eV/Å²": 12.5, "own_wavenumber_cm⁻¹": 492, "quartiles_cm⁻¹": [510, 510, 510]}]}], "bonds_by_method_with_64_sites_and_one_k_point_Å": {"mean from N#1 to Zn#2, Zn#4, Zn#3 and Zn#5": {"r²SCAN": 1.962, "HSE06": 1.961, "PBEsol": 1.96, "RPBE": 1.97}}, "host_crystal": {"primitive_cell_Å": ["2.8333 -2.8333 0.0000", "-2.8333 0.0000 -2.8333", "2.8333 2.8333 0.0000"], "supercell_matrices": {"64 sites": [[-2, 0, 2], [-2, 0, -2], [-2, -4, -2]]}}, "run_times": ["r²SCAN relaxation, force constants and local modes, in VASP, in the small cell, on a 2×2×2 k-mesh (64 atoms): 7,720 s on 32 vCPUs (AMD EPYC).", "r²SCAN relaxation and displacements, in VASP, in the small cell (64 atoms): 1,829 s on 16 vCPUs (AMD EPYC).", "HSE06 relaxation and displacements, in VASP, in the small cell (64 atoms): 2,188 s on 32 vCPUs (AMD EPYC).", "PBEsol relaxation and displacements, in VASP, in the small cell (64 atoms): 592 s on 16 vCPUs (Intel Xeon).", "RPBE relaxation and displacements, in VASP, in the small cell (64 atoms): 791 s on 16 vCPUs (AMD EPYC).", "r²SCAN single point at another spin, in VASP, in the small cell (64 atoms): 113 s on 32 vCPUs (AMD EPYC)."]}